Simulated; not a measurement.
{"property": "how strain changes a point defect's energies", "host": "rutile GeO2", "formula": "GeO2", "defect": "Fe on a site of Ge", "symbol": "Fe_Ge", "method": "Plane-wave PAW DFT in our DFT code, in a supercell of 144 sites with one k-point away from Γ, Gaussian smearing of 0.01 eV and no symmetry, at 0 K and without vibrations, dispersion or spin–orbit coupling. Each charge starts from its own lowest site, structure and spin, which a search of many sites, rebonded shapes and random moves had found in r²SCAN and HSE06, without strain. HSE06 relaxed the atoms to 0.005 eV/Å without strain, and to 0.01 at each strain of the series. DD-r²SCAN and r²SCAN each moved the atoms again, without strain. Each method has its own lattice and elastic constants, and its cutoff's middle is 510 eV in HSE06, 570 eV in DD-r²SCAN and 570 eV in r²SCAN. DD-r²SCAN is a dielectric-dependent global hybrid on r²SCAN, whose 24.9% of exact exchange is the inverse of r²SCAN's optical permittivity. G₀W₀ gives only the slope of the host's gap, on r²SCAN's orbitals and lattice and among 4×4×4 k-points, and warned that its gap or screening isn't converged. Each relaxed cell was searched for lower electronic states, with an open shell's net spin held. A strained one starts from the unstrained structure and magnetic order, so another form may come lower under strain. Dipoles come from the stress less the perfect supercell's, averaged over the defect's own symmetry. Charged formation energies have Kumagai and Oba's correction, with r²SCAN's static permittivity and its slope in the strain. Their dipoles take the band edge's own slope, in place of the program's estimated offset.", "known_error": "Against measurements, and as a share of their mean size, HSE06 missed the volumes of 12 dopants in Si, Ge, GaAs and diamond by 20% on average, the pressure shifts of 16 levels in Si, Ge, GaAs and InP by 19%, and the traceless dipoles of 6 defects in Si and diamond by 26%, with every clear sign right. Most of those levels' shifts are largely the band's own. No other host was checked, and so no oxide or nitride.", "definitions": "Strain and stress are positive in tension. The conventional cell's a lies along x and its b in the plane of x and y, and tensors are listed as xx, yy, zz, yz, xz and xy. The elastic dipole is minus the formation energy's slope in the strain, with the atoms' chemical potentials fixed. The relaxation volume is that energy's slope in the pressure, where 1 Å³ is 6.24 meV/GPa. It's the crystal's change of volume at a fixed number of sites. An atom's listed neighbours are only its nearest, and may leave out bonds that are over about a tenth longer. A charged defect's values depend on where its electrons go, and have the Fermi level tied to the valence band's top unless they name the conduction band. Where a strain splits either edge, dipoles and slopes take its mean, while the series takes the highest valence state and the lowest conduction one. Under biaxial strain the crystal is a film on the named plane with a free face, and under uniaxial stress a bar along the named direction with free sides, both by linear elasticity. The values hold only for the printed form and its copies under the host's symmetry. Any form on an unlike site or along an unlike bond wasn't strained, though it can lie close in energy and have slopes of the other sign.", "notes": ["All the methods share a supercell and k-point that needn't have the host's symmetry. Where an unpaired electron has nearly equal orbitals to choose from, that can pick one or turn the dipole."], "host_crystal": {"space_group": "P4_2/mnm", "a_b_c_Å": {"HSE06": [4.408, 4.408, 2.861], "DD-r²SCAN": [4.369, 4.369, 2.844], "r²SCAN": [4.412, 4.412, 2.87]}, "volume_per_atom_Å3": {"HSE06": 9.27, "DD-r²SCAN": 9.05, "r²SCAN": 9.31}, "bulk_modulus_GPa": {"HSE06": 244, "DD-r²SCAN": 274, "r²SCAN": 241}, "elastic_constants_in_HSE06_GPa": {"C11": 330, "C12": 179, "C13": 183, "C33": 603, "C44": 158, "C66": 261}, "band_gap_eV": {"HSE06": 3.85, "DD-r²SCAN": 5.43, "r²SCAN": 2.5}, "gap_under_pressure_meV_per_GPa": {"HSE06": 52.8, "DD-r²SCAN": 52.1, "r²SCAN": 51.4, "G₀W₀": 64.3}, "dipole_to_add_per_unit_charge_for_the_conduction_band_in_HSE06_eV": [11.6, 11.6, 20.1, 0.0, 0.0, 0.0]}, "states": [{"charge": 1, "net_spin_μB": 3, "structure_in_HSE06": {"point_group_within_0.04_Å": "mmm", "in_words": "One Fe has 6 O at 1.83 to 1.87 Å, and lies on a site of Ge, which in the perfect crystal has 6 neighbours at a mean 1.88 Å. The largest moments, in μB, are 2.74 on Fe.", "nearest_atoms_Å": ["Fe 0.00 0.00 0.00", "O -0.84 -0.84 -1.40", "O 0.84 0.84 -1.40", "O -0.84 -0.84 1.40", "O 0.84 0.84 1.40", "O -1.32 1.32 0.00", "O 1.32 -1.32 0.00"]}, "Bader_charges_and_volumes_in_HSE06": "Fe +2.09 e and 6.2 Å³; the perfect host's Ge +2.64 e and 5.9 Å³; the perfect host's O -1.32 e and 11.0 Å³", "elastic_dipole_eV": {"HSE06": [-0.5, -0.5, -1.9, 0.0, 0.0, 3.2], "DD-r²SCAN": [-0.5, -0.5, -1.1, 0.0, 0.0, 3.2], "r²SCAN": [-0.5, -0.5, -2.0, 0.0, 0.0, 2.8]}, "relaxation_volume_Å3": {"HSE06": -0.5, "DD-r²SCAN": -0.3, "r²SCAN": -0.5}, "relaxation_volume_with_the_Fermi_level_at_the_conduction_band_Å3": {"HSE06": 8.0, "DD-r²SCAN": 8.0, "r²SCAN": 7.7}, "slopes_of_the_formation_energy": {"meV_per_%_of_biaxial_strain": {"(0 0 1)": {"HSE06": -1, "DD-r²SCAN": 2, "r²SCAN": -2}}, "meV_per_%_of_strain_under_uniaxial_stress": {"[1 0 0]": {"HSE06": 0, "DD-r²SCAN": 1, "r²SCAN": -1}}}}, {"charge": 0, "net_spin_μB": 2, "structure_in_HSE06": {"point_group_within_0.04_Å": "mmm", "in_words": "One Fe has 6 O at 1.86 to 1.88 Å, and lies on a site of Ge, which in the perfect crystal has 6 neighbours at a mean 1.88 Å. The largest moments, in μB, are 1.86 on Fe.", "nearest_atoms_Å": ["Fe 0.00 0.00 0.00", "O -0.85 -0.85 -1.43", "O 0.85 0.85 -1.43", "O -1.33 1.33 0.00", "O 1.33 -1.33 0.00", "O -0.85 -0.85 1.43", "O 0.85 0.85 1.43"]}, "Bader_charges_and_volumes_in_HSE06": "Fe +1.94 e and 6.5 Å³", "elastic_dipole_eV": {"HSE06": [-2.9, -2.9, -1.2, 0.0, 0.0, 0.2], "DD-r²SCAN": [-2.8, -2.8, -0.9, 0.0, 0.0, 0.3], "r²SCAN": [-2.5, -2.5, -0.7, 0.0, 0.0, 0.0]}, "relaxation_volume_Å3": {"HSE06": -1.7, "DD-r²SCAN": -1.5, "r²SCAN": -1.5}, "slopes_of_the_formation_energy": {"meV_per_%_of_biaxial_strain": {"(0 0 1)": {"HSE06": 50, "DD-r²SCAN": 51, "r²SCAN": 45}}, "meV_per_%_of_strain_under_uniaxial_stress": {"[1 0 0]": {"HSE06": 14, "DD-r²SCAN": 13, "r²SCAN": 12}}}}, {"charge": -1, "net_spin_μB": 5, "structure_in_HSE06": {"point_group_within_0.04_Å": "mmm", "in_words": "One Fe has 6 O at 1.96 to 1.99 Å, and lies on a site of Ge, which in the perfect crystal has 6 neighbours at a mean 1.89 Å. The largest moments, in μB, are 4.23 on Fe, 0.11 on O, 0.11 on O and 0.11 on O.", "nearest_atoms_Å": ["Fe 0.00 0.00 0.00", "O 0.88 -0.88 1.51", "O -0.88 0.88 -1.51", "O -0.88 0.88 1.51", "O 0.88 -0.88 -1.51", "O -1.40 -1.40 0.00", "O 1.40 1.40 0.00"]}, "Bader_charges_and_volumes_in_HSE06": "Fe +2.01 e and 7.0 Å³", "elastic_dipole_eV": {"HSE06": [7.1, 7.1, 9.8, 0.0, 0.0, 3.0], "DD-r²SCAN": [8.0, 8.0, 10.5, 0.0, 0.0, 3.1], "r²SCAN": [7.1, 7.1, 9.4, 0.0, 0.0, 3.0]}, "relaxation_volume_Å3": {"HSE06": 4.9, "DD-r²SCAN": 4.9, "r²SCAN": 4.9}, "relaxation_volume_with_the_Fermi_level_at_the_conduction_band_Å3": {"HSE06": -3.5, "DD-r²SCAN": -3.4, "r²SCAN": -3.3}, "slopes_of_the_formation_energy": {"meV_per_%_of_biaxial_strain": {"(0 0 1)": {"HSE06": -83, "DD-r²SCAN": -97, "r²SCAN": -84}}, "meV_per_%_of_strain_under_uniaxial_stress": {"[1 0 0]": {"HSE06": -23, "DD-r²SCAN": -25, "r²SCAN": -22}}}}], "levels": [{"transition": "(+1/0)", "notes": ["In r²SCAN it lies outside the gap."], "above_the_valence_band_eV": {"HSE06": 0.19, "DD-r²SCAN": 0.69, "r²SCAN": -0.11}, "growth_of_its_distance_from_the_valence_band_meV_per_GPa": {"HSE06": -8, "DD-r²SCAN": -7, "r²SCAN": -6}, "growth_of_its_distance_from_the_conduction_band_meV_per_GPa": {"HSE06": 61, "DD-r²SCAN": 59, "r²SCAN": 57}}, {"transition": "(0/-1)", "above_the_valence_band_eV": {"HSE06": 1.3, "DD-r²SCAN": 1.43, "r²SCAN": 1.26}, "growth_of_its_distance_from_the_valence_band_meV_per_GPa": {"HSE06": 42, "DD-r²SCAN": 40, "r²SCAN": 40}, "growth_of_its_distance_from_the_conduction_band_meV_per_GPa": {"HSE06": 11, "DD-r²SCAN": 12, "r²SCAN": 11}}], "agreement_of_the_methods": "Each of the defect's volumes and slopes has 3 methods. Of the 12 that aren't close to zero, they agree on every sign, and their range is a median 9% of the largest size. They agree on the order of the charges' volumes. With r²SCAN in VASP at 600 eV, on the same lattice, elastic constants and k-points, the relaxation volume of the charge 0 is -1.8 Å³ against -1.5, which differs by 4% of the host's volume per atom. Its dipole's components change by up to 0.7 eV and its principal values by 0.7, of at most 2.5.", "series_in_HSE06": {"hydrostatic_pressure": {"volume_change_%": [-1.5, 0.0, 1.5], "pressure_GPa": [3.84, 0.0, -3.49], "band_gap_eV": [4.052, 3.854, 3.665], "charge_+1": {"change_in_formation_energy_meV": [-13, 0, 8], "the_same_at_the_conduction_band_meV": [186, 0, -181], "mean_distance_from_Fe_to_its_6_nearest_O_Å": [1.837, 1.845, 1.854]}, "charge_0": {"change_in_formation_energy_meV": [-40, 0, 39], "mean_distance_from_Fe_to_its_6_nearest_O_Å": [1.858, 1.866, 1.875]}, "charge_-1": {"change_in_formation_energy_meV": [116, 0, -111], "mean_distance_from_Fe_to_its_6_nearest_O_Å": [1.958, 1.969, 1.979]}, "(+1/0)_above_the_valence_band_eV": [0.163, 0.19, 0.221], "(0/-1)_above_the_valence_band_eV": [1.456, 1.3, 1.15]}, "biaxial_strain_on_(0 0 1)": {"strain_%": [-2.0, -1.0, 0.0, 1.0, 2.0], "stress_GPa": [-8.97, -4.23, 0.0, 3.73, 6.98], "volume_change_per_unit_strain": 1.39, "band_gap_eV": [4.126, 3.977, 3.854, 3.756, 3.685], "rise_of_the_valence_top_beyond_its_mean_slope_meV": [-15, -4, 0, -4, -15], "charge_+1": {"change_in_formation_energy_meV": [-25, -4, 0, -9, -31], "the_same_at_the_conduction_band_meV": [248, 119, 0, -106, -200], "mean_distance_from_Fe_to_its_6_nearest_O_Å": [1.833, 1.839, 1.845, 1.851, 1.856]}, "charge_0": {"change_in_formation_energy_meV": [-102, -51, 0, 50, 100], "mean_distance_from_Fe_to_its_6_nearest_O_Å": [1.853, 1.86, 1.866, 1.873, 1.879]}, "charge_-1": {"change_in_formation_energy_meV": [195, 91, 0, -77, -139], "mean_distance_from_Fe_to_its_6_nearest_O_Å": [1.953, 1.961, 1.969, 1.976, 1.983]}, "(+1/0)_above_the_valence_band_eV": [0.113, 0.144, 0.19, 0.249, 0.322], "(0/-1)_above_the_valence_band_eV": [1.598, 1.442, 1.3, 1.173, 1.06]}, "uniaxial_stress_along_[1 0 0]": {"strain_%": [-1.0, 0.0, 1.0], "stress_GPa": [-2.19, 0.0, 2.19], "volume_change_per_unit_strain": 0.38, "band_gap_eV": [3.891, 3.854, 3.829], "rise_of_the_valence_top_beyond_its_mean_slope_meV": [-7, 0, -6], "charge_+1": {"change_in_formation_energy_meV": [-8, 0, -8], "the_same_at_the_conduction_band_meV": [29, 0, -33], "mean_distance_from_Fe_to_its_6_nearest_O_Å": [1.844, 1.845, 1.847]}, "charge_0": {"change_in_formation_energy_meV": [-14, 0, 14], "mean_distance_from_Fe_to_its_6_nearest_O_Å": [1.865, 1.866, 1.868]}, "charge_-1": {"change_in_formation_energy_meV": [29, 0, -18], "mean_distance_from_Fe_to_its_6_nearest_O_Å": [1.967, 1.969, 1.971]}, "(+1/0)_above_the_valence_band_eV": [0.184, 0.19, 0.212], "(0/-1)_above_the_valence_band_eV": [1.343, 1.3, 1.269]}}, "run_times": ["HSE06 relaxation and search for lower states of the perfect supercell, in our DFT code (144 atoms): 21 s on one H200.", "HSE06 relaxation and search for lower states, in our DFT code, 3 runs (144 atoms): 25 to 38 s each on one H100.", "HSE06 relaxations and searches for lower states under strain of the perfect supercell, in our DFT code, 2 runs (144 atoms): 35 to 42 s each on one H200.", "HSE06 relaxations and searches for lower states under strain of the perfect supercell, in our DFT code (144 atoms): 75 s on one H100.", "HSE06 relaxations and searches for lower states under strain, in our DFT code, 3 runs (144 atoms): 147 to 199 s each on one H100.", "DD-r²SCAN relaxation and search for lower states of the perfect supercell, in our DFT code (144 atoms): 28 s on one H200.", "DD-r²SCAN relaxation and search for lower states, in our DFT code, 3 runs (144 atoms): 42 to 46 s each on one H100.", "r²SCAN relaxation and search for lower states of the perfect supercell, in our DFT code (144 atoms): 155 s on 8 vCPUs (Intel Xeon).", "r²SCAN relaxation and search for lower states, in our DFT code, 3 runs (144 atoms): 626 to 727 s each on 8 vCPUs (Intel Xeon)."]}